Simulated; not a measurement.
{"material": "Fd-3m La₂Hf₂O₇(110) on I-42d ZnGeP₂(110)", "family": "junctions of semiconductors and insulators", "design": {"substrate": "ZnGeP2", "film": "La2Hf2O7", "fit": 1}, "method": "One abrupt interface between two stoichiometric slabs in vacuum, at 0 K, with the film strained to the substrate. Indices are on the axes of each space group's standard setting. Each crystal was relaxed beforehand in r²SCAN+rVV10 in VASP. The learned potential PET-MAD ranked its faces and endings, and with D3 chose the arrangement, and but for magnetic metals and some other magnets set the film's thinning and inner displacements and each slab's far face, which DFT holds as they are. r²SCAN+rVV10 in our DFT code (PAW, 480 eV, dipole correction) relaxed up to 6 Å on each side of the interface, and the same atoms of each slab alone, for up to three pairs of endings. The values are those of the pair with the highest work of separation less the cost of its two cuts, which is the potential's less what the bare slabs gain in DFT. Band edges are those of the unstrained bulk crystals in HSE06, plus any spin–orbit shift from r²SCAN in VASP, lined up by the atoms' potentials in each slab's middle, and followed to the interface along any field there.", "check_against_measurements": {"summary": "The valence offsets were compared with published measurements on 103 pairs, whatever face was measured, and the conduction offsets on 40, many of them derived from measured gaps. They were 0.91 and 0.93 eV off (root mean square). Half of the valence offsets were within 0.38 eV, but 19 missed by over 1 eV, and the worst by 3.9 eV. Sorted afterwards, those with a face that is said to be made neutral by a partly filled plane, or with a warning of a field, did no better than predicting no change, and those with a gap of over 6 eV were about 1.2 eV off. The work and the dipole are unchecked. About a fifth of the library was added after this comparison: most of its magnets, ordered alloys and semimetals, every crystal of over 24 atoms, and those with Pr, Nd or a noble gas.", "properties": {"valence offset": {"bar": "missed, with a mean error in a change of 0.92 eV, against a bar of 0.35 and 1.76 for predicting no change", "least_change_taken_as_resolved": "0.95 eV"}, "conduction offset": {"bar": "missed, with a mean error in a change of 0.70 eV, against a bar of 0.35 and 1.42 for predicting no change", "least_change_taken_as_resolved": "0.95 eV"}}}, "known_limit": "Our DFT code often warns that a k-mesh, which is shifted off Γ, lacks the crystal's symmetry. For 107 bulk crystals with that warning, the HSE06 gaps were within 0.1 eV of VASP's. Its effect on the slabs is untested.", "warnings": ["Nothing tests how far the two crystals would react in time, or whether this interface could be grown. Other faces, endings or oxygen contents can give very different values."], "caution": "Some of these results are doubtful; see the notes after them.", "substrate": {"formula": "ZnGeP2", "space_group": "I-42d", "lattice_lengths_A": [5.432, 5.432, 10.681], "face": "(110)", "cells_in_the_ending": 1, "outer_planes_before_relaxing": "ZnGeP₂, ZnGeP₂ at 1.9 Å", "on_the_relaxed_bare_face": "each element's outermost atom lies at a depth of 0.0 Å for P, 0.7 Å for Zn and 0.7 Å for Ge", "hse06_gap_eV": 1.87, "r2scan_rvv10_gap_without_spin_orbit_coupling_eV": 1.39, "spin_orbit_coupling_included": true, "bare_ionisation_energy_eV": 5.69, "bare_electron_affinity_eV": 3.83}, "film": {"formula": "La2Hf2O7", "space_group": "Fd-3m", "lattice_lengths_A": [10.736, 10.736, 10.736], "face": "(110)", "cells_in_the_ending": 1, "outer_planes_before_relaxing": "O₂, LaHf at 0.3 Å, O₂ at 0.7 Å, La₂Hf₂O₆ at 2.2 Å (the cut goes through a plane of O₄, and leaves it partly filled, with O₂)", "on_the_relaxed_bare_face": "each element's outermost atom lies at a depth of 0.0 Å for O, 0.2 Å for La and 0.3 Å for Hf", "note": "The lattice lengths are the unstrained crystal's, and the bare levels the strained film's.", "hse06_gap_eV": 5.9, "r2scan_rvv10_gap_without_spin_orbit_coupling_eV": 4.76, "spin_orbit_coupling_included": true, "bare_ionisation_energy_eV": 6.67, "bare_electron_affinity_eV": 0.77}, "fit": "1 cell of La₂Hf₂O₇(110) on 2 of ZnGeP₂(110), with [1-10] along [1-10], in 82.1 Å² and 206 atoms; the film is strained by +1.2% and −0.5% in the plane and −0.1% along its normal", "values": {"valence_offset_eV": -2.77, "conduction_offset_eV": 1.27, "work_of_separation_J_per_m2": 0.88, "shortest_distance_across_A": 1.84, "interface_dipole_eV": -1.79, "alignment": "straddling (type I), with the lower conduction edge in ZnGeP₂ and the higher valence edge in ZnGeP₂"}, "standard_errors": {}, "definitions": {"valence_offset_eV": "The film's valence edge less the substrate's.", "conduction_offset_eV": "The film's conduction edge less the substrate's.", "work_of_separation_J_per_m2": "The energy to part the interface into two relaxed slabs, with the film still strained.", "shortest_distance_across_A": "The shortest distance between an atom of the substrate and one of the film.", "interface_dipole_eV": "How far joining raises the film's levels against the substrate's, from where a common vacuum level puts them."}, "search": ["the learned potential PET-MAD, with D3's dispersion, relaxed 32 placings, and has a work of separation of 0.87 J/m² for this one", "ZnGeP₂ ends, before relaxing and in one cell of its face, in ZnGeP₂, ZnGeP₂ at 1.9 Å", "La₂Hf₂O₇ ends, before relaxing and in one cell of its face, in O₂, LaHf at 0.3 Å, O₂ at 0.7 Å, La₂Hf₂O₆ at 2.2 Å (the cut goes through a plane of O₄, and leaves it partly filled, with O₂)"], "other_endings": [], "bonding": "shortest distance across 1.84 Å (O–Ge, the film's atom first); contacts within 1.17 times their covalent radii and 0.7 Å of both atoms' shortest: O–Ge 1.2 per nm² at 1.84 Å, O–Zn 1.2 per nm² at 2.02 Å, Hf–P 1.2 per nm² at 2.88 Å, La–P 1.2 per nm² at 2.99 Å", "structure": {"cell_A": [[4.486, 6.237, 0.0], [-8.672, 6.237, 0.0], [0.0, 0.0, 56.0]], "symbols": "P Zn Ge P P Zn Ge P P Zn Ge P P Zn Ge P P Zn Ge P P Zn Ge P P Zn Ge P P Zn Ge P P Zn Ge P P Zn Ge P P Zn Ge P P Zn Ge P P Zn Ge P P Zn Ge P P Zn Ge P P Zn Ge P P Zn Ge P P Zn Ge P P Zn Ge P P Zn Ge P P Zn Ge P P Zn Ge P P Zn Ge P P Zn Ge P O O La Hf O O La La Hf Hf O O O O O O O O O O La La Hf Hf O O O O La La Hf Hf O O O O O O O O O O La La Hf Hf O O O O La La Hf Hf O O O O O O O O O O La La Hf Hf O O O O La La Hf Hf O O O O O O O O O O La La Hf Hf O O O O La La Hf Hf O O O O O O O O La Hf O O", "substrate_atoms": 96, "positions_from_the_learned_potential_A": [[-5.49, 8.64, 6.65], [-1.38, 3.27, 7.35], [-5.65, 6.55, 7.37], [-1.11, 5.59, 6.89], [2.27, 5.44, 8.88], [-6.38, 9.32, 8.79], [4.45, 6.24, 8.88], [0.05, 2.34, 8.94], [-1.04, 5.46, 10.81], [-5.4, 6.23, 10.84], [-1.04, 3.13, 10.83], [-5.34, 8.59, 10.82], [0.05, 2.35, 12.73], [0.0, 0.0, 12.75], [-6.43, 9.36, 12.75], [2.27, 5.44, 12.76], [-5.35, 8.56, 14.65], [-1.05, 3.12, 14.67], [-5.38, 6.24, 14.67], [-1.0, 5.47, 14.68], [2.29, 5.47, 16.57], [-6.43, 9.36, 16.59], [0.0, 0.0, 16.59], [0.03, 2.33, 16.6], [-1.02, 5.44, 18.49], [-5.38, 6.24, 18.51], [-1.05, 3.12, 18.51], [-5.34, 8.59, 18.52], [0.05, 2.35, 20.41], [0.0, 0.0, 20.43], [-6.43, 9.36, 20.43], [2.27, 5.44, 20.45], [-5.35, 8.56, 22.33], [-1.05, 3.12, 22.35], [-5.38, 6.24, 22.35], [-1.0, 5.47, 22.37], [2.29, 5.47, 24.24], [2.22, 3.11, 24.24], [-8.66, 6.25, 24.25], [-0.01, 2.35, 24.27], [-1.07, 5.5, 26.23], [1.16, 6.27, 26.13], [-1.14, 3.16, 26.15], [-5.29, 8.53, 26.15], [0.12, 2.35, 27.97], [4.25, 6.3, 27.62], [2.1, 3.4, 27.63], [2.19, 5.54, 28.17], [1.09, 8.64, 6.65], [-3.47, 9.51, 7.35], [0.93, 6.55, 7.37], [-7.69, 5.59, 6.89], [-4.31, 5.44, 8.88], [0.19, 9.32, 8.79], [-2.12, 6.24, 8.88], [-2.05, 8.58, 8.94], [-3.13, 11.7, 10.81], [1.18, 6.23, 10.84], [-3.14, 9.37, 10.83], [-3.25, 2.36, 10.82], [-2.05, 8.59, 12.73], [-2.09, 6.24, 12.75], [0.15, 9.36, 12.75], [-4.31, 5.44, 12.76], [1.22, 8.56, 14.65], [-3.14, 9.36, 14.67], [1.2, 6.24, 14.67], [-7.58, 5.47, 14.68], [-4.29, 5.47, 16.57], [0.15, 9.36, 16.59], [-2.09, 6.24, 16.59], [-2.06, 8.56, 16.6], [-3.11, 11.68, 18.49], [1.2, 6.24, 18.51], [-3.14, 9.36, 18.51], [-3.24, 2.35, 18.52], [-2.05, 8.59, 20.41], [-2.09, 6.24, 20.43], [0.15, 9.36, 20.43], [-4.31, 5.44, 20.45], [1.22, 8.56, 22.33], [-3.14, 9.36, 22.35], [1.2, 6.24, 22.35], [-7.58, 5.47, 22.37], [-4.3, 5.49, 24.31], [-4.33, 3.13, 24.3], [-2.1, 6.24, 24.28], [-2.05, 8.56, 24.26], [-7.49, 5.41, 26.09], [-5.25, 6.15, 26.46], [-3.11, 9.33, 26.18], [1.16, 8.61, 26.29], [-2.28, 8.73, 28.22], [-2.29, 6.35, 28.15], [-0.09, 9.47, 28.14], [-4.45, 5.47, 28.55], [-1.45, 6.11, 49.34], [0.51, 8.86, 49.35], [-1.52, 3.54, 49.14], [0.45, 6.84, 49.02], [2.54, 7.16, 48.81], [0.8, 4.73, 48.81], [-4.96, 3.65, 47.39], [-2.75, 6.73, 47.37], [3.68, 6.76, 47.19], [1.54, 3.79, 47.18], [-2.57, 4.27, 47.34], [-2.57, 9.0, 47.25], [3.33, 4.76, 47.21], [-0.07, 2.47, 47.46], [-0.1, 7.22, 47.2], [-5.06, 6.06, 47.28], [2.55, 7.29, 45.68], [-7.98, 6.25, 45.86], [-6.17, 8.76, 45.86], [0.68, 4.69, 45.68], [-3.76, 9.86, 45.54], [-1.78, 3.69, 45.3], [0.5, 6.79, 45.3], [-5.95, 6.69, 45.51], [-1.43, 6.21, 45.03], [-4.01, 7.25, 45.02], [-5.86, 4.69, 45.01], [0.43, 8.81, 45.03], [1.61, 3.62, 43.49], [-0.63, 0.5, 43.49], [-2.72, 6.74, 43.49], [-4.96, 3.62, 43.49], [-4.86, 10.64, 43.49], [-0.58, 2.84, 43.49], [-3.15, 4.68, 43.49], [-2.29, 8.8, 43.5], [-6.71, 7.24, 43.49], [1.27, 6.23, 43.49], [-4.01, 7.24, 41.94], [-1.43, 6.24, 41.94], [0.4, 8.8, 41.94], [-5.85, 4.68, 41.93], [-1.67, 3.62, 41.6], [-3.77, 9.86, 41.6], [-6.01, 6.74, 41.6], [0.57, 6.74, 41.6], [-8.01, 6.24, 41.26], [2.57, 7.24, 41.26], [0.73, 4.68, 41.26], [-6.17, 8.8, 41.26], [-4.96, 3.62, 39.7], [-2.72, 6.74, 39.7], [-0.63, 0.5, 39.7], [1.61, 3.62, 39.7], [-2.77, 4.41, 39.7], [-2.68, 9.07, 39.7], [-5.24, 10.92, 39.7], [-0.2, 2.56, 39.7], [-0.13, 7.24, 39.7], [-5.31, 6.23, 39.7], [2.57, 7.24, 38.14], [-8.01, 6.24, 38.15], [-6.17, 8.8, 38.15], [0.73, 4.68, 38.14], [-3.77, 9.86, 37.8], [-1.68, 3.62, 37.8], [0.57, 6.74, 37.8], [-6.01, 6.74, 37.8], [-1.43, 6.24, 37.46], [-4.01, 7.24, 37.47], [-5.85, 4.68, 37.46], [0.4, 8.8, 37.46], [1.65, 3.57, 35.96], [-0.55, 0.49, 35.94], [-2.74, 6.77, 35.92], [-5.0, 3.63, 35.92], [-4.84, 10.63, 35.88], [-0.59, 2.83, 35.91], [-3.16, 4.69, 35.91], [-2.28, 8.79, 35.95], [-6.7, 7.22, 35.89], [1.24, 6.25, 35.91], [-4.01, 7.26, 34.39], [-1.46, 6.25, 34.33], [0.4, 8.8, 34.38], [-5.85, 4.67, 34.36], [-1.85, 3.7, 34.11], [-3.73, 9.83, 33.87], [-5.93, 6.68, 33.92], [0.48, 6.8, 34.08], [-7.96, 6.22, 33.62], [2.57, 7.29, 33.78], [0.67, 4.66, 33.78], [-6.13, 8.76, 33.66], [-5.03, 3.79, 31.85], [-2.74, 6.74, 31.92], [3.71, 6.74, 32.31], [1.58, 3.73, 32.35], [-2.67, 4.29, 32.04], [-2.53, 8.99, 32.15], [3.35, 4.73, 32.21], [0.04, 2.39, 32.0], [-0.06, 7.21, 32.1], [-5.08, 6.11, 32.14], [2.54, 7.27, 30.76], [0.74, 4.66, 30.77], [-1.38, 3.48, 30.28], [0.61, 6.64, 30.33], [-1.34, 6.04, 29.9], [0.53, 8.7, 29.68]], "relaxed_positions_A": [[-5.49, 8.64, 6.65], [-1.38, 3.27, 7.35], [-5.65, 6.55, 7.37], [-1.11, 5.59, 6.89], [2.27, 5.44, 8.88], [-6.38, 9.32, 8.79], [4.45, 6.24, 8.88], [0.05, 2.34, 8.94], [-1.04, 5.46, 10.81], [-5.4, 6.23, 10.84], [-1.04, 3.13, 10.83], [-5.34, 8.59, 10.82], [0.05, 2.35, 12.73], [0.0, 0.0, 12.75], [-6.43, 9.36, 12.75], [2.27, 5.44, 12.76], [-5.35, 8.56, 14.65], [-1.05, 3.12, 14.67], [-5.38, 6.24, 14.67], [-1.0, 5.47, 14.68], [2.29, 5.47, 16.57], [-6.43, 9.36, 16.59], [0.0, 0.0, 16.59], [0.03, 2.33, 16.6], [-1.02, 5.44, 18.49], [-5.38, 6.24, 18.51], [-1.05, 3.12, 18.51], [-5.34, 8.59, 18.52], [0.05, 2.35, 20.41], [0.0, 0.0, 20.43], [-6.43, 9.36, 20.43], [2.27, 5.44, 20.45], [-5.35, 8.56, 22.33], [-1.05, 3.12, 22.35], [-5.38, 6.24, 22.35], [-1.0, 5.47, 22.37], [2.29, 5.47, 24.25], [2.2, 3.11, 24.24], [-8.66, 6.25, 24.25], [-0.01, 2.34, 24.28], [-1.07, 5.49, 26.25], [1.15, 6.26, 26.15], [-1.14, 3.16, 26.16], [-5.29, 8.53, 26.14], [0.12, 2.37, 27.97], [4.25, 6.33, 27.6], [2.1, 3.45, 27.59], [2.2, 5.57, 28.21], [1.09, 8.64, 6.65], [-3.47, 9.51, 7.35], [0.93, 6.55, 7.37], [-7.69, 5.59, 6.89], [-4.31, 5.44, 8.88], [0.19, 9.32, 8.79], [-2.12, 6.24, 8.88], [-2.05, 8.58, 8.94], [-3.13, 11.7, 10.81], [1.18, 6.23, 10.84], [-3.14, 9.37, 10.83], [-3.25, 2.36, 10.82], [-2.05, 8.59, 12.73], [-2.09, 6.24, 12.75], [0.15, 9.36, 12.75], [-4.31, 5.44, 12.76], [1.22, 8.56, 14.65], [-3.14, 9.36, 14.67], [1.2, 6.24, 14.67], [-7.58, 5.47, 14.68], [-4.29, 5.47, 16.57], [0.15, 9.36, 16.59], [-2.09, 6.24, 16.59], [-2.06, 8.56, 16.6], [-3.11, 11.68, 18.49], [1.2, 6.24, 18.51], [-3.14, 9.36, 18.51], [-3.24, 2.35, 18.52], [-2.05, 8.59, 20.41], [-2.09, 6.24, 20.43], [0.15, 9.36, 20.43], [-4.31, 5.44, 20.45], [1.22, 8.56, 22.33], [-3.14, 9.36, 22.35], [1.2, 6.24, 22.35], [-7.58, 5.47, 22.37], [-4.29, 5.49, 24.3], [-4.32, 3.12, 24.3], [-2.09, 6.24, 24.28], [-2.05, 8.56, 24.27], [-7.49, 5.42, 26.08], [-5.25, 6.16, 26.41], [-3.11, 9.34, 26.19], [1.16, 8.6, 26.31], [-2.28, 8.72, 28.22], [-2.31, 6.34, 28.16], [-0.09, 9.49, 28.15], [-4.48, 5.49, 28.52], [-1.45, 6.1, 49.37], [0.51, 8.86, 49.38], [-1.52, 3.54, 49.17], [0.45, 6.83, 49.04], [2.54, 7.16, 48.83], [0.8, 4.73, 48.84], [-4.96, 3.65, 47.41], [-2.75, 6.73, 47.4], [3.68, 6.76, 47.21], [1.55, 3.79, 47.21], [-2.57, 4.27, 47.36], [-2.57, 8.99, 47.27], [3.33, 4.76, 47.23], [-0.07, 2.47, 47.49], [-0.1, 7.22, 47.23], [-5.06, 6.06, 47.3], [2.55, 7.29, 45.7], [-7.97, 6.25, 45.88], [-6.17, 8.76, 45.89], [0.69, 4.69, 45.7], [-3.76, 9.86, 45.57], [-1.78, 3.69, 45.33], [0.5, 6.79, 45.33], [-5.95, 6.69, 45.54], [-1.43, 6.21, 45.06], [-4.01, 7.24, 45.04], [-5.86, 4.69, 45.04], [0.43, 8.81, 45.06], [1.62, 3.62, 43.52], [-0.63, 0.5, 43.52], [-2.72, 6.74, 43.52], [-4.96, 3.62, 43.52], [-4.86, 10.64, 43.52], [-0.58, 2.84, 43.52], [-3.15, 4.68, 43.52], [-2.29, 8.8, 43.52], [-6.71, 7.24, 43.52], [1.27, 6.23, 43.52], [-4.01, 7.24, 41.96], [-1.43, 6.24, 41.96], [0.41, 8.79, 41.96], [-5.84, 4.68, 41.96], [-1.67, 3.62, 41.62], [-3.77, 9.86, 41.62], [-6.01, 6.74, 41.62], [0.57, 6.74, 41.62], [-8.01, 6.24, 41.28], [2.57, 7.24, 41.28], [0.73, 4.68, 41.28], [-6.17, 8.8, 41.28], [-4.96, 3.62, 39.73], [-2.72, 6.74, 39.73], [-0.63, 0.5, 39.73], [1.61, 3.62, 39.73], [-2.76, 4.4, 39.73], [-2.68, 9.07, 39.73], [-5.24, 10.92, 39.72], [-0.2, 2.56, 39.73], [-0.13, 7.24, 39.73], [-5.31, 6.23, 39.73], [2.57, 7.24, 38.17], [-8.01, 6.24, 38.17], [-6.17, 8.79, 38.17], [0.73, 4.68, 38.17], [-3.77, 9.86, 37.83], [-1.67, 3.62, 37.83], [0.57, 6.74, 37.83], [-6.01, 6.74, 37.83], [-1.43, 6.24, 37.49], [-4.01, 7.24, 37.49], [-5.85, 4.68, 37.49], [0.4, 8.8, 37.49], [1.65, 3.57, 35.98], [-0.56, 0.49, 35.96], [-2.74, 6.77, 35.94], [-5.0, 3.63, 35.94], [-4.84, 10.63, 35.91], [-0.58, 2.83, 35.93], [-3.15, 4.68, 35.93], [-2.26, 8.78, 35.97], [-6.69, 7.22, 35.92], [1.24, 6.25, 35.93], [-4.02, 7.27, 34.42], [-1.46, 6.25, 34.35], [0.39, 8.81, 34.37], [-5.87, 4.66, 34.38], [-1.8, 3.7, 34.12], [-3.75, 9.83, 33.9], [-5.94, 6.68, 33.93], [0.48, 6.8, 34.1], [-7.97, 6.23, 33.64], [2.56, 7.29, 33.79], [0.67, 4.68, 33.79], [-6.15, 8.76, 33.67], [-5.0, 3.72, 32.01], [-2.76, 6.73, 31.96], [3.71, 6.75, 32.32], [1.57, 3.74, 32.35], [-2.66, 4.29, 32.07], [-2.55, 8.98, 32.18], [3.34, 4.74, 32.24], [-0.0, 2.42, 32.05], [-0.06, 7.22, 32.12], [-5.08, 6.09, 32.17], [2.53, 7.26, 30.77], [0.74, 4.67, 30.77], [-1.4, 3.48, 30.3], [0.58, 6.65, 30.33], [-1.36, 6.04, 29.92], [0.54, 8.71, 29.69]], "largest_force_eV_per_A": 0.073}, "notes_on_the_results": {"warnings": ["La₂Hf₂O₇'s bare levels, and so the dipole, are those of its partly filled plane, and may be far from a real surface's. So may the line-up, where the crystals hardly bond."]}, "run_times": ["structure search with the learned potential PET-MAD and D3 (206 atoms): 696 s on 16 vCPUs (AMD EPYC).", "r²SCAN+rVV10 potentials and edges of a bulk crystal in our DFT code, 2 runs (8 to 22 atoms): 5 to 9 s each on 16 vCPUs (AMD EPYC).", "HSE06 band edges of a bulk crystal in our DFT code (8 atoms): 21 s on 16 vCPUs (AMD EPYC).", "HSE06 band edges of a bulk crystal in our DFT code (22 atoms): 20 s on 60 vCPUs (AMD EPYC).", "r²SCAN+rVV10 relaxation of a slab in our DFT code, 3 runs (96 to 206 atoms): 59 to 902 s each on 16 vCPUs (AMD EPYC).", "r²SCAN+rVV10 single point of a slab in our DFT code, 3 runs (96 to 206 atoms): 63 to 316 s each on 16 vCPUs (AMD EPYC)."]}